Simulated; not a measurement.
{"series": "Selective deposition: Ru(EtCp)₂ [bis(ethylcyclopentadienyl)ruthenium] on a layer of SiMe(NMe₂)₃ [tris(dimethylamino)(methyl)silane] on each surface", "what_changes": "the surface", "about": "These values are gathered from the members' own records, and the series may have further members that aren't given here. A pair of members is compared in the methods that have both. The methods disagree on it if two put it in opposite orders, each by more than any stated margin, and it's otherwise too close to tell if one is within that margin. Signs are counted likewise. A percentage is null where the mean size is within the margin. Agreement between methods doesn't show that they're right.", "quantities": [{"quantity": "the whole precursor's adsorption energy on the full layer, in eV", "methods_and_checks": ["Plane-wave PAW DFT on slabs in the DFT code. Learned potentials proposed the structures, r²SCAN+rVV10 converged them, and any other method is a single point on those. Energies have no zero-point terms. Each member has the fastest of its searched reactions, by transition-state theory at 250 °C and 10 Pa, so the sort can change along the series. A product can fall back until its by-product leaves, or until a further step uses it up, which is assumed to take a second. An H atom that splits off an arriving molecule on a metal is assumed not to return. The layer is one packing in a small periodic cell, on an ideal slab, and a missing molecule repeats in every cell. A real layer has a range of gaps, and boundaries and dirt, and can spread aside to make room. A co-reactant can also change it, as by hydrolysing a silane's remaining ligands. So these numbers don't say whether a real film grows. No barrier in a layer has been checked against a measurement. Forty cases on layers were searched again, from another seed and with twice the effort. In r²SCAN+rVV10, 76 bound states moved by 0.06 eV on average (5% of the binding), and three were lower by 0.2 to 0.9 eV. 126 reactions' tops moved by 0.15 eV (13% of their mean distance from the gas's level): 12 were lower by 0.2 to 1.3 eV, and 14 higher by 0.2 to 1.0. So the fastest rate at 250 °C moved over a hundredfold on 17 of 75 faces. Both searches share their potentials and their rules for sites, and can miss the same path. These are calculated steps on ideal slabs, and no forecast of whether or where a film grows, even where the methods agree. A rule that we built on such steps called 22 of 50 published cases of selective deposition rightly (44%), where always saying “no selectivity” gets 25."], "members": [{"member": "amorphous SiO₂ with 4.1 OH per nm²", "r²SCAN+rVV10": -0.9, "rev-vdW-DF2": -0.81, "optB88-vdW": -1.17, "HSE06-D3(BJ)": -0.96, "ωB97M-V": -1.02}, {"member": "methylated amorphous SiO₂ (a model of SiOCH), with 2.8 Si–CH₃ and 1.4 OH per nm²", "r²SCAN+rVV10": -0.71, "rev-vdW-DF2": -0.64, "optB88-vdW": -0.92, "HSE06-D3(BJ)": -0.79, "ωB97M-V": -0.81}], "agreement": {"margin": 0.1, "all methods": {"on_each_member's_sign": {"agree": 2, "disagree": 0}, "on_each_pair's_order": {"agree": 1, "disagree": 0}}, "rev-vdW-DF2 against r²SCAN+rVV10": {"on_each_member's_sign": {"agree": 2, "disagree": 0}, "on_each_pair's_order": {"agree": 1, "disagree": 0}, "mean_difference": 0.08, "mean_absolute_difference_as_percent_of_the_mean_size": 9.9, "mean_absolute_difference_in_changes_between_members_as_percent_of_their_mean_size": 10.5}, "optB88-vdW against r²SCAN+rVV10": {"on_each_member's_sign": {"agree": 2, "disagree": 0}, "on_each_pair's_order": {"agree": 1, "disagree": 0}, "mean_difference": -0.24, "mean_absolute_difference_as_percent_of_the_mean_size": 29.8, "mean_absolute_difference_in_changes_between_members_as_percent_of_their_mean_size": 31.6}, "HSE06-D3(BJ) against r²SCAN+rVV10": {"on_each_member's_sign": {"agree": 2, "disagree": 0}, "on_each_pair's_order": {"agree": 1, "disagree": 0}, "mean_difference": -0.07, "mean_absolute_difference_as_percent_of_the_mean_size": 8.7, "mean_absolute_difference_in_changes_between_members_as_percent_of_their_mean_size": 10.5}, "ωB97M-V against r²SCAN+rVV10": {"on_each_member's_sign": {"agree": 2, "disagree": 0}, "on_each_pair's_order": {"agree": 1, "disagree": 0}, "mean_difference": -0.11, "mean_absolute_difference_as_percent_of_the_mean_size": 13.7, "mean_absolute_difference_in_changes_between_members_as_percent_of_their_mean_size": 10.5}}}, {"quantity": "the energy of the fastest reaction's top on the full layer, from the reactants, in eV", "methods_and_checks": ["Plane-wave PAW DFT on slabs in the DFT code. Learned potentials proposed the structures, r²SCAN+rVV10 converged them, and any other method is a single point on those. Energies have no zero-point terms. Each member has the fastest of its searched reactions, by transition-state theory at 250 °C and 10 Pa, so the sort can change along the series. A product can fall back until its by-product leaves, or until a further step uses it up, which is assumed to take a second. An H atom that splits off an arriving molecule on a metal is assumed not to return. The layer is one packing in a small periodic cell, on an ideal slab, and a missing molecule repeats in every cell. A real layer has a range of gaps, and boundaries and dirt, and can spread aside to make room. A co-reactant can also change it, as by hydrolysing a silane's remaining ligands. So these numbers don't say whether a real film grows. No barrier in a layer has been checked against a measurement. Forty cases on layers were searched again, from another seed and with twice the effort. In r²SCAN+rVV10, 76 bound states moved by 0.06 eV on average (5% of the binding), and three were lower by 0.2 to 0.9 eV. 126 reactions' tops moved by 0.15 eV (13% of their mean distance from the gas's level): 12 were lower by 0.2 to 1.3 eV, and 14 higher by 0.2 to 1.0. So the fastest rate at 250 °C moved over a hundredfold on 17 of 75 faces. Both searches share their potentials and their rules for sites, and can miss the same path. These are calculated steps on ideal slabs, and no forecast of whether or where a film grows, even where the methods agree. A rule that we built on such steps called 22 of 50 published cases of selective deposition rightly (44%), where always saying “no selectivity” gets 25."], "members": [{"member": "amorphous SiO₂ with 4.1 OH per nm²", "note": "O–H* + Ru(EtCp)₂ → O–Ru(EtCp)* + EtCpH.", "r²SCAN+rVV10": 1.55, "rev-vdW-DF2": 1.7, "optB88-vdW": 1.25, "HSE06-D3(BJ)": 1.8, "ωB97M-V": 1.69}, {"member": "methylated amorphous SiO₂ (a model of SiOCH), with 2.8 Si–CH₃ and 1.4 OH per nm²", "note": "O–H* + Ru(EtCp)₂ → O–Ru(EtCp)* + EtCpH.", "r²SCAN+rVV10": 1.76, "rev-vdW-DF2": 1.77, "optB88-vdW": 1.32, "HSE06-D3(BJ)": 1.86, "ωB97M-V": 1.98}], "agreement": {"margin": 0.1, "all methods": {"on_each_member's_sign": {"agree": 2, "disagree": 0}, "on_each_pair's_order": {"agree": 0, "disagree": 0, "too_close_to_tell": 1}}, "rev-vdW-DF2 against r²SCAN+rVV10": {"on_each_member's_sign": {"agree": 2, "disagree": 0}, "on_each_pair's_order": {"agree": 0, "disagree": 0, "too_close_to_tell": 1}, "mean_difference": 0.08, "mean_absolute_difference_as_percent_of_the_mean_size": 4.8, "mean_absolute_difference_in_changes_between_members_as_percent_of_their_mean_size": 66.7}, "optB88-vdW against r²SCAN+rVV10": {"on_each_member's_sign": {"agree": 2, "disagree": 0}, "on_each_pair's_order": {"agree": 0, "disagree": 0, "too_close_to_tell": 1}, "mean_difference": -0.37, "mean_absolute_difference_as_percent_of_the_mean_size": 22.4, "mean_absolute_difference_in_changes_between_members_as_percent_of_their_mean_size": 66.7}, "HSE06-D3(BJ) against r²SCAN+rVV10": {"on_each_member's_sign": {"agree": 2, "disagree": 0}, "on_each_pair's_order": {"agree": 0, "disagree": 0, "too_close_to_tell": 1}, "mean_difference": 0.175, "mean_absolute_difference_as_percent_of_the_mean_size": 10.6, "mean_absolute_difference_in_changes_between_members_as_percent_of_their_mean_size": 71.4}, "ωB97M-V against r²SCAN+rVV10": {"on_each_member's_sign": {"agree": 2, "disagree": 0}, "on_each_pair's_order": {"agree": 1, "disagree": 0}, "mean_difference": 0.18, "mean_absolute_difference_as_percent_of_the_mean_size": 10.9, "mean_absolute_difference_in_changes_between_members_as_percent_of_their_mean_size": 38.1}}}]}